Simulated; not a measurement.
{"property": "wetting of a surface by a metal: the energies of its first pseudomorphic layers", "metal": "Ru", "substrate": "bare TiN(111), ending in Ti", "series": ["Whole layers on bare TiN(111), ending in Ti, by the metal", "Whole layers of Ru, by the substrate"], "slab": "The slab was cut from the bulk crystal, with 7 atomic layers, of which 4 are Ti. The lowest 3 are held at the bulk's places. A held layer of O covers its back. Its cell has 8 atoms. This slab's lowest state is magnetic in r²SCAN+rVV10, and more weakly so in RPBE, which wasn't checked against a measurement.", "method": "Plane-wave PAW DFT, with a dipole correction, a 16×16 k-mesh and 0.15 eV of Gaussian smearing, from which the energies are extrapolated to none. r²SCAN+rVV10 (cutoff 570 eV) chose the structures. PBEsol (510 eV), rev-vdW-DF2 (510 eV) and RPBE (510 eV) relaxed those again wherever they give a value, with no wider search. All are on r²SCAN+rVV10's lattice. In the DFT code each final energy had a search for lower electronic states with collinear spins, which doesn't try every magnetic order. There is no spin–orbit, zero-point or thermal term, and no vibrations were calculated. The free atom is in each method's lowest state, which needn't be the real atom's.", "search": "Each layer has one atom in the face's smallest cell. It was relaxed from several symmetric places on each of the lowest stacks so far. Each method then relaxed the best again from a shifted start with no symmetry, while the other places may be saddles. The face's smallest cell allows nothing with a longer period, such as a slightly denser or looser layer, a dislocation, a ripple, or an alloy or antiferromagnetic order within a layer, any of which could lie lower. The clean face is unreconstructed too, which favours wetting where the real one reconstructs.", "definitions": "A layer's energy is the best stack's with it less the best without it, for each atom, over the unstrained bulk metal. If the first is negative, a whole layer is lower than large islands on this bare surface, so the metal wets it in equilibrium. If it's positive, this pseudomorphic layer alone doesn't wet.", "known_errors": "This method missed our own mark against measurements. In r²SCAN+rVV10 the first layer's sign gave the observed growth in 29 of 35 pairs, and wrongly said 'wets' in 1 and 'does not wet' in 5, while guessing that metals alone are wetted gets 29. Most of the latter misses are cobalt's. Real growth needn't be in equilibrium, and no nitride or carbide was among those pairs. On twelve of their own faces, metals' layers, which should be zero, were within 0.04 eV of it (about 1% of their cohesive energies). The smallest cell can hold a layer that isn't stable. ", "doubts": ["Some of these results are doubtful; see the notes after them."], "layers'_energies_over_the_bulk_metal_eV": {"layer 1": {"r²SCAN+rVV10": -0.18, "PBEsol": 0.0, "rev-vdW-DF2": -0.16, "RPBE": -0.26}, "layer 2": {"r²SCAN+rVV10": 0.97, "PBEsol": 0.88, "rev-vdW-DF2": 0.81, "RPBE": 0.7}, "layer 3": {"r²SCAN+rVV10": 0.43, "PBEsol": 0.43, "rev-vdW-DF2": 0.37, "RPBE": 0.3}}, "agreement_on_the_sign": {"layer 1": "too close to tell, as a value is within 0.04 eV of zero", "layer 2": "all 4 methods agree", "layer 3": "all 4 methods agree"}, "first_layer's_change_of_the_surface_energy_J_per_m2": {"r²SCAN+rVV10": -0.37, "PBEsol": 0.0, "rev-vdW-DF2": -0.32, "RPBE": -0.54}, "first_layer's_binding_against_free_atoms_eV": {"r²SCAN+rVV10": 6.85, "PBEsol": 7.77, "rev-vdW-DF2": 7.32, "RPBE": 6.24}, "free_atom's_unpaired_electrons": {"r²SCAN+rVV10": 4.0, "PBEsol": 4.0, "rev-vdW-DF2": 4.0, "RPBE": 4.0}, "bulk_metal_cohesive_energy_eV": {"r²SCAN+rVV10": 6.67, "PBEsol": 7.77, "rev-vdW-DF2": 7.16, "RPBE": 5.98}, "in_r²SCAN+rVV10": {"surface_cell_ang": [[2.587, -1.494], [0.0, 2.987]], "bulk_metal": "hcp, with a = 2.697 Å and c = 4.253 Å", "principal_strains_of_the_layers_percent": {"against its own hcp (0001)": [10.8, 10.8]}, "clean_slab": {"work_function_eV": 4.57}, "with 1 layer": {"neighbours_beneath_from_the_first_layer_up": ["3 Ti at 2.49 Å, and straight above Ti at a depth of 4.29 Å"], "top_layer's_other_places_over_this_one_eV": {"3 Ti at 2.51 Å, and straight above N at a depth of 3.12 Å": 0.25, "1 Ti at 2.10 Å, and straight above Ti at a depth of 2.10 Å": 0.92}, "bader_charges_from_the_first_layer_up_e": [-0.76], "Hirshfeld_moments_from_the_first_layer_up_muB": [0.0], "top_layer's_d_band_centre_within_-10_to_8_eV_of_the_Fermi_level_eV": -0.96, "work_function_eV": 4.31, "atoms_ang": ["O 0.000 0.000 2.000", "Ti 1.725 0.000 2.950", "N 0.862 1.494 4.170", "Ti 0.000 0.000 5.389", "N 1.725 0.000 6.608", "Ti 0.862 1.494 7.811", "N 0.000 0.000 9.041", "Ti 1.725 0.000 10.309", "Ru 3.449 -2.987 12.106"]}, "with 2 layers": {"neighbours_beneath_from_the_first_layer_up": ["1 Ti at 2.71 Å and 2 Ti at 2.72 Å, and straight above Ti at a depth of 4.50 Å", "3 Ru at 2.55 Å, and straight above Ti at a depth of 3.98 Å"], "bader_charges_from_the_first_layer_up_e": [-0.54, -0.09], "Hirshfeld_moments_from_the_first_layer_up_muB": [0.0, 0.0], "top_layer's_d_band_centre_within_-10_to_8_eV_of_the_Fermi_level_eV": -1.29, "work_function_eV": 4.49, "atoms_ang": ["O 0.000 0.000 2.000", "Ti 1.725 0.000 2.950", "N 0.862 1.494 4.170", "Ti 0.000 0.000 5.389", "N 1.724 0.000 6.619", "Ti 0.862 1.493 7.843", "N 0.000 0.000 9.068", "Ti 1.724 0.001 10.240", "Ru 3.451 -2.990 12.339", "Ru 4.314 -4.483 14.222"]}, "with 3 layers": {"neighbours_beneath_from_the_first_layer_up": ["3 Ti at 2.71 Å, and straight above Ti at a depth of 4.48 Å", "3 Ru at 2.64 Å, and straight above Ti at a depth of 4.09 Å", "3 Ru at 2.54 Å, and straight above Ru at a depth of 3.86 Å"], "bader_charges_from_the_first_layer_up_e": [-0.66, 0.09, -0.08], "Hirshfeld_moments_from_the_first_layer_up_muB": [0.0, 0.0, 0.0], "top_layer's_d_band_centre_within_-10_to_8_eV_of_the_Fermi_level_eV": -1.44, "work_function_eV": 4.58, "atoms_ang": ["O 0.000 0.000 2.000", "Ti 1.725 0.000 2.950", "N 0.862 1.494 4.170", "Ti 0.000 0.000 5.389", "N 1.725 0.000 6.617", "Ti 0.862 1.494 7.843", "N 0.000 0.000 9.069", "Ti 1.724 0.000 10.237", "Ru 3.450 -2.988 12.324", "Ru 4.312 -4.482 14.329", "Ru 6.037 -7.469 16.188"]}}, "notes_on_the_results": {"doubts": ["The clean slab is magnetic in r²SCAN+rVV10, PBEsol, rev-vdW-DF2 and RPBE, which may be an artefact, and the energies there include whatever of that magnetism the metal quenches."]}, "run_times": ["r²SCAN+rVV10 relaxation of a clean slab (8 atoms): 151 s on 16 vCPUs (AMD EPYC).", "r²SCAN+rVV10 relaxation of whole layers, with the search for lower states, in the DFT code, 26 runs (9 to 11 atoms): 116 to 2,966 s each on 8 vCPUs (AMD EPYC, Intel Xeon).", "r²SCAN+rVV10 relaxation of whole layers from a shifted start, with no symmetry, in the DFT code, 3 runs (9 to 11 atoms): 104 to 279 s each on 8 vCPUs (AMD EPYC).", "PBEsol relaxation of a clean slab (8 atoms): 11 s on 16 vCPUs (AMD EPYC).", "PBEsol relaxation of whole layers, with the search for lower states, in the DFT code, 3 runs (9 to 11 atoms): 80 to 113 s each on 8 vCPUs (AMD EPYC).", "PBEsol relaxation of whole layers from a shifted start, with no symmetry, in the DFT code, 3 runs (9 to 11 atoms): 51 to 82 s each on 8 vCPUs (AMD EPYC).", "rev-vdW-DF2 relaxation of a clean slab (8 atoms): 10 s on 16 vCPUs (AMD EPYC).", "rev-vdW-DF2 relaxation of whole layers, with the search for lower states, in the DFT code, 3 runs (9 to 11 atoms): 86 to 147 s each on 8 vCPUs (AMD EPYC).", "rev-vdW-DF2 relaxation of whole layers from a shifted start, with no symmetry, in the DFT code, 3 runs (9 to 11 atoms): 75 to 97 s each on 8 vCPUs (AMD EPYC).", "RPBE relaxation of a clean slab (8 atoms): 12 s on 16 vCPUs (AMD EPYC).", "RPBE relaxation of whole layers, with the search for lower states, in the DFT code, 3 runs (9 to 11 atoms): 77 to 118 s each on 8 vCPUs (AMD EPYC).", "RPBE relaxation of whole layers from a shifted start, with no symmetry, in the DFT code, 3 runs (9 to 11 atoms): 54 to 116 s each on 8 vCPUs (AMD EPYC).", "r²SCAN+rVV10 single point of a clean slab, with the search for lower states, in the DFT code (8 atoms): 94 s on 16 vCPUs (AMD EPYC).", "r²SCAN+rVV10 states of a free atom in the DFT code (1 atoms): 60 s on 8 vCPUs (AMD EPYC).", "r²SCAN+rVV10 relaxation of a bulk metal in the DFT code (2 atoms): 21 s on 8 vCPUs (AMD EPYC).", "PBEsol single point of a clean slab, with the search for lower states, in the DFT code (8 atoms): 49 s on 16 vCPUs (AMD EPYC).", "PBEsol states of a free atom in the DFT code (1 atoms): 14 s on 8 vCPUs (AMD EPYC).", "PBEsol relaxation of a bulk metal in the DFT code (2 atoms): 10 s on 8 vCPUs (AMD EPYC).", "rev-vdW-DF2 single point of a clean slab, with the search for lower states, in the DFT code (8 atoms): 74 s on 16 vCPUs (AMD EPYC).", "rev-vdW-DF2 states of a free atom in the DFT code (1 atoms): 30 s on 8 vCPUs (AMD EPYC).", "rev-vdW-DF2 relaxation of a bulk metal in the DFT code (2 atoms): 11 s on 8 vCPUs (AMD EPYC).", "RPBE single point of a clean slab, with the search for lower states, in the DFT code (8 atoms): 52 s on 16 vCPUs (AMD EPYC).", "RPBE states of a free atom in the DFT code (1 atoms): 18 s on 8 vCPUs (AMD EPYC).", "RPBE relaxation of a bulk metal in the DFT code (2 atoms): 10 s on 8 vCPUs (AMD EPYC)."]}